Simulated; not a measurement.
{"reaction": "SiH(CH3)3 + SiHCl → CH3SiH(CH3)SiHClCH3", "what": "Insertion in the gas: SiHCl inserts into the Si–CH3 bond.", "about": "One reaction of two uncharged molecules in the gas. The first is a precursor for atomic layer or chemical vapour deposition, a fragment of one or the product of its earlier exchanges, and the other a co-reactant, etchant, by-product or radical that it may meet. Such reactions run where doses overlap, and are only analogues of those on a surface. The reaction was listed by rule, so the same pair may react faster in another way, and its molecules may never have been made. Each is taken as a monomer, though some, such as BH3 and many of Al's, dimerise. Formulas show which atoms are joined, and no multiple bonds.", "method": {"program": "PySCF 2.15.1, in Gaussian basis sets with density fitting. Elements beyond Kr have scalar-relativistic core potentials, and lighter ones no relativity.", "search": "The learned potential OrbMol-v2 searched each molecule's shapes, conformers and spins. It sought the path from random guesses with the bonds half made, and by drawing the free molecules together, and followed each saddle down on both sides. Isomers of one complex are taken to interconvert freely.", "structures": "The lowest few forms of each molecule and the lowest path's saddles were relaxed in ωB97X-D3(BJ), in def2-TZVP with def2-SVP on C and H. So were that path's intermediates, and the reactants' complex and the deepest one where the potential binds them by over 34 kJ/mol, in one whole spin. That functional also gave the harmonic vibrations (by finite differences), the dipoles, the Mayer bond orders and the Hirshfeld charges, whose free atoms are spherical, spin-restricted Hartree–Fock ones.", "energies": "Single points on those structures in def2-TZVPD, with no counterpoise correction. ωB97M-V is the main method, and each molecule has the spin that is lowest in it. Open shells are unrestricted, and so is a singlet saddle, pair's complex or molecule with a partly filled d shell, where ωB97X-D3(BJ) finds that lower. Those states were tested for stability only in that functional, from which the others start. The d⁰ molecules of Cr, Ru and Os were tested too, unless a doubt says otherwise, but are taken as open shells only where all four functionals prefer that by 8 kJ/mol or more, since exact exchange favours it. Other singlet molecules are restricted and untested. r²SCAN has no exact exchange, and usually puts barriers too low. Spin–orbit coupling is left out, but for the levels of free O, OH and halogen atoms, which are from separate first-order PBE0 runs in our DFT code.", "CCSD(T)": "On restricted Hartree–Fock orbitals with a frozen core, in def2-TZVPP, plus MP2's change on going to def2-QZVPP. It isn't extrapolated to a complete basis. Transition metals' outer s and p shells, and the d shells of Ga to Br and In to I, are correlated in these valence bases with no counterpoise correction, which overbinds their saddles and complexes (by up to 26 kJ/mol, or 39%, in a few tests in MP2).", "thermal_terms": "Ideal gases at 1 bar, of rigid rotors with unscaled harmonic vibrations, each in one conformer. The entropy of modes under about 100 cm⁻¹ is damped by Grimme's formula. All the methods share these terms.", "rates": "Transition-state theory from the free reactants over each saddle, with Eckart's tunnelling. That is in series with their meeting, as hard spheres 5 Å across, and with the products' parting, by detailed balance with such a meeting (or for a single product, with its falling apart at kT/h). They're forward rates, in the limit of high pressure, with any complex in a steady state. An error of 10 kJ/mol changes one eightfold at 300 °C. The shared entropies' error can be tenfold too, and isn't in the spread."}, "known_errors": ["Against measurements on small molecules, ωB97M-V missed three of our five marks. Its reaction enthalpies are off by 7 kJ/mol on average (8%) in 27 cases with no transition metal, which passed, and by 20 (24%) in 14 with one, which missed. Its 16 rates of abstraction are off threefold on average, which passed. Its 12 other rates are off twentyfold, and their changes between like cases by 106%, which missed. The worst are its only two of transition metals: Ti(NMe2)4 with NH3 is ten million times too slow, for no known reason, and Fe(CO)4 with H2, which changes spin, 20,000 times too fast. Its 20 activation energies are off by 7 kJ/mol (42%), which missed. In that order CCSD(T), which lacks that Ti case, is off by 6%, 16%, elevenfold, eightfold and 21%. Four more cases have no calculated rate. Nearly all the rates are of silanes and germanes, and none is of Mo, W, Ru, Rh or Ir, nor of an exchange between centres, a silylation, an addition to an oxo or a transfer of O.", "In 47 random cases with a rate, most of them small, a separate search from other random starts gave one over ten times higher in 1 (2%), by 300,000 times, and over ten times lower in 2.", "DFT refines only the potential's lowest saddle for a stage, unless that fails. "], "molecules": {"SiH(CH3)3": {"spin": "singlet", "reacting_bonds": ["Si–C 1.87 Å, order 1.11"], "charges_e": ["Si +0.36"], "dipole_D": 0.64, "symmetry_number": 3}, "SiHCl": {"spin": "singlet", "dipole_D": 1.05, "symmetry_number": 1}, "CH3SiH(CH3)SiHClCH3": {"spin": "singlet", "reacting_bonds": ["Si–Si 2.33 Å, order 0.92", "Si–C 1.86 Å, order 1.14"], "charges_e": ["Si +0.25", "Si +0.25"], "dipole_D": 1.69, "symmetry_number": 1}}, "the_parted_bond_in_the_product": "Si–C 3.53 Å, order 0.00", "reaction_enthalpy_at_298_K_kJ_mol": {"ωB97M-V": -180.4, "PW6B95-D3(BJ)": -192.4, "PBE0-D3(BJ)": -209.4, "r²SCAN-D4": -209.4, "CCSD(T)": -188.1, "range": "29.0 kJ/mol, 15% of their mean size", "signs": "agree"}, "of_which_zero_point_kJ_mol": 10.5, "reaction_entropy_at_298_K_J_mol_K": -153.1, "ωB97M-V_reaction_free_energy_at_1_bar_kJ_mol": {"100 °C": -122.6, "200 °C": -106.3, "300 °C": -90.1, "400 °C": -74.0}, "paths": [{"whole_spin": "singlet", "tries": 128, "path": "The lowest found. A lower one may exist.", "stages": [{"saddle_between": "the reactants' complex and the product, by descents on the potential, whose saddle is like this one", "imaginary_mode_cm-1": "369i", "enthalpy_over_the_free_reactants_at_298_K_kJ_mol": {"ωB97M-V": 71.7, "PW6B95-D3(BJ)": 55.9, "PBE0-D3(BJ)": 44.6, "r²SCAN-D4": 41.7, "CCSD(T)": 73.5, "range": "31.8 kJ/mol, 55% of their mean size", "signs": "agree"}, "of_which_zero_point_kJ_mol": 7.8, "entropy_at_298_K_J_mol_K": -174.0, "parting": ["Si–C 2.19 Å, order 0.52"], "forming": ["Si–Si 2.39 Å, order 0.75", "Si–C 2.17 Å, order 0.64"], "charge_on_the_first_reactants_atoms_e": 0.1, "structure_Å": "C 0.00 0.00 0.00; H -1.09 -0.10 0.02; H 0.21 0.71 -0.81; H 0.30 0.41 0.97; Si 1.93 -0.94 -0.41; H 2.47 -1.79 0.69; C 2.35 -1.38 -2.18; H 2.48 -2.47 -2.29; H 1.53 -1.08 -2.85; H 3.27 -0.86 -2.51; C 2.77 0.72 -0.11; H 2.58 1.13 0.90; H 2.49 1.49 -0.85; H 3.85 0.54 -0.20; Si -0.15 -2.14 -0.36; H -0.98 -2.29 0.87; Cl -1.56 -1.95 -1.90"}], "lowest_complexes_found": [{"what": "the reactants' complex", "enthalpy_over_the_free_reactants_at_298_K_kJ_mol": {"ωB97M-V": -39.7, "PW6B95-D3(BJ)": -49.2, "PBE0-D3(BJ)": -56.8, "r²SCAN-D4": -56.5, "range": "17.1 kJ/mol, 34% of their mean size", "signs": "agree"}, "entropy_at_298_K_J_mol_K": -145.0, "parting": ["Si–C 1.85 Å, order 1.17"], "forming": ["Si–Si 2.96 Å, order 0.26", "Si–C 3.67 Å, order 0.00"], "other_bonds_between_the_two": ["H–Si 1.73 Å, order 0.36"], "charge_on_the_first_reactants_atoms_e": 0.19}]}], "rates": {"°C": [100, 200, 300, 400], "log10_rate_constant_cm3_per_molecule_and_s": {"ωB97M-V": [-25.6, -23.3, -21.8, -20.7], "PW6B95-D3(BJ)": [-23.3, -21.6, -20.4, -19.5], "PBE0-D3(BJ)": [-21.8, -20.3, -19.3, -18.6], "r²SCAN-D4": [-21.4, -20.0, -19.1, -18.4], "CCSD(T)": [-25.8, -23.5, -22.0, -20.9], "range": [4.4, 3.5, 2.9, 2.5]}, "ωB97M-V_log10_chance_per_collision": [-16.1, -13.9, -12.5, -11.4], "ωB97M-V_limited_at_300_°C_by": "a saddle", "ωB97M-V_tunnelling_factor_at_the_highest_saddle": [1.1, 1.1, 1.0, 1.0]}, "doubts": ["A single product has to lose its energy in collisions, so at a reactor's low pressure the rate can be far lower, or the product may fall apart in another way."], "run_times": ["search over shapes, conformers and spins, with the learned potential OrbMol-v2, 3 runs (3 to 17 atoms): 14 to 44 s each on 4 vCPUs (AMD EPYC, Intel Xeon).", "ωB97X-D3(BJ) relaxations and vibrations, and single points in four functionals, in PySCF, 2 runs (3 to 14 atoms): 33 to 213 s each on 4 vCPUs (AMD EPYC).", "ωB97X-D3(BJ) relaxations and vibrations, and single points in four functionals, in PySCF (17 atoms): 609 s on 8 vCPUs (AMD EPYC).", "search for a reaction's path, with the learned potential OrbMol-v2, 2 runs (17 atoms): 291 to 453 s each on 16 vCPUs (AMD EPYC, Intel Xeon).", "ωB97X-D3(BJ) saddle search and vibrations, and single points in four functionals, in PySCF (17 atoms): 835 s on 8 vCPUs (AMD EPYC).", "ωB97X-D3(BJ) relaxation of a complex, its vibrations, and single points in four functionals, in PySCF (17 atoms): 489 s on 8 vCPUs (AMD EPYC).", "CCSD(T) in a triple-zeta basis, and MP2 in that and a quadruple-zeta one, in PySCF, 2 runs (17 atoms): 2,238 to 2,706 s each on 16 vCPUs (AMD EPYC, Intel Xeon).", "CCSD(T) in a triple-zeta basis, and MP2 in that and a quadruple-zeta one, in PySCF (14 atoms): 525 s on 8 vCPUs (Intel Xeon).", "CCSD(T) in a triple-zeta basis, and MP2 in that and a quadruple-zeta one, in PySCF (3 atoms): 40 s on 4 vCPUs (AMD EPYC)."]}